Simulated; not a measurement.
{"reaction": "RhCp(CO)2 + HCl → RhCl(CO)2 + CpH", "what": "Protolysis in the gas: the Cl of HCl takes the place of Cp on Rh, and that leaves with its H.", "abbreviations": {"CpH": "cyclopentadiene, C5H6", "Cp": "cyclopentadienyl, C5H5"}, "about": "One reaction of two uncharged molecules in the gas. The first is a precursor for atomic layer or chemical vapour deposition, a fragment of one or the product of its earlier exchanges, and the other a co-reactant, etchant, by-product or radical that it may meet. Such reactions run where doses overlap, and are only analogues of those on a surface. The reaction was listed by rule, so the same pair may react faster in another way, and its molecules may never have been made. Each is taken as a monomer, though some, such as BH3 and many of Al's, dimerise. Formulas show which atoms are joined, and no multiple bonds.", "method": {"program": "PySCF 2.15.1, in Gaussian basis sets with density fitting. Elements beyond Kr have scalar-relativistic core potentials, and lighter ones no relativity.", "search": "The learned potential OrbMol-v2 searched each molecule's shapes, conformers and spins. It sought the path from random guesses with the bonds half made, and by drawing the free molecules together, and followed each saddle down on both sides. Isomers of one complex are taken to interconvert freely.", "structures": "The lowest few forms of each molecule and the lowest path's saddles were relaxed in ωB97X-D3(BJ), in def2-TZVP with def2-SVP on C and H. So were that path's intermediates, and the reactants' complex and the deepest one where the potential binds them by over 34 kJ/mol, in one whole spin. That functional also gave the harmonic vibrations (by finite differences), the dipoles, the Mayer bond orders and the Hirshfeld charges, whose free atoms are spherical, spin-restricted Hartree–Fock ones.", "energies": "Single points on those structures in def2-TZVPD, with no counterpoise correction. ωB97M-V is the main method, and each molecule has the spin that is lowest in it. Open shells are unrestricted, and so is a singlet saddle, pair's complex or molecule with a partly filled d shell, where ωB97X-D3(BJ) finds that lower. Those states were tested for stability only in that functional, from which the others start. The d⁰ molecules of Cr, Ru and Os were tested too, unless a doubt says otherwise, but are taken as open shells only where all four functionals prefer that by 8 kJ/mol or more, since exact exchange favours it. Other singlet molecules are restricted and untested. r²SCAN has no exact exchange, and usually puts barriers too low. Spin–orbit coupling is left out, but for the levels of free O, OH and halogen atoms, which are from separate first-order PBE0 runs in our DFT code.", "CCSD(T)": "On restricted Hartree–Fock orbitals with a frozen core, in def2-TZVPP, plus MP2's change on going to def2-QZVPP. It isn't extrapolated to a complete basis. Transition metals' outer s and p shells, and the d shells of Ga to Br and In to I, are correlated in these valence bases with no counterpoise correction, which overbinds their saddles and complexes (by up to 26 kJ/mol, or 39%, in a few tests in MP2).", "thermal_terms": "Ideal gases at 1 bar, of rigid rotors with unscaled harmonic vibrations, each in one conformer. The entropy of modes under about 100 cm⁻¹ is damped by Grimme's formula. All the methods share these terms."}, "known_errors": ["Against measurements on small molecules, ωB97M-V missed three of our five marks. Its reaction enthalpies are off by 7 kJ/mol on average (8%) in 27 cases with no transition metal, which passed, and by 20 (24%) in 14 with one, which missed. Its 16 rates of abstraction are off threefold on average, which passed. Its 12 other rates are off twentyfold, and their changes between like cases by 106%, which missed. The worst are its only two of transition metals: Ti(NMe2)4 with NH3 is ten million times too slow, for no known reason, and Fe(CO)4 with H2, which changes spin, 20,000 times too fast. Its 20 activation energies are off by 7 kJ/mol (42%), which missed. In that order CCSD(T), which lacks that Ti case, is off by 6%, 16%, elevenfold, eightfold and 21%. Four more cases have no calculated rate. Nearly all the rates are of silanes and germanes, and none is of Mo, W, Ru, Rh or Ir, nor of an exchange between centres, a silylation, an addition to an oxo or a transfer of O.", "In 47 random cases with a rate, most of them small, a separate search from other random starts gave one over ten times higher in 1 (2%), by 300,000 times, and over ten times lower in 2.", "DFT refines only the potential's lowest saddle for a stage, unless that fails. "], "molecules": {"RhCp(CO)2": {"spin": "singlet", "reacting_bonds": ["Rh–C 2.23 Å, order 0.39; summed over that group's 5 donor atoms, 1.68"], "charges_e": ["Rh +0.21"], "dipole_D": 2.34, "symmetry_number": 1}, "HCl": {"spin": "singlet", "reacting_bonds": ["H–Cl 1.28 Å, order 0.99"], "dipole_D": 1.26, "symmetry_number": 1}, "RhCl(CO)2": {"spin": "singlet", "reacting_bonds": ["Rh–Cl 2.24 Å, order 0.84"], "charges_e": ["Rh +0.27"], "dipole_D": 3.4, "symmetry_number": 1}, "CpH": {"spin": "singlet", "reacting_bonds": ["H–C 1.11 Å, order 0.92"], "dipole_D": 0.49, "symmetry_number": 2}}, "reaction_enthalpy_at_298_K_kJ_mol": {"ωB97M-V": 98.1, "PW6B95-D3(BJ)": 99.8, "PBE0-D3(BJ)": 97.2, "r²SCAN-D4": 98.2, "CCSD(T)": 114.3, "range": "17.1 kJ/mol, 17% of their mean size", "signs": "agree"}, "of_which_zero_point_kJ_mol": 7.2, "reaction_entropy_at_298_K_J_mol_K": 35.4, "ωB97M-V_reaction_free_energy_at_1_bar_kJ_mol": {"100 °C": 84.7, "200 °C": 81.1, "300 °C": 77.6, "400 °C": 74.3}, "paths": [{"whole_spin": "singlet", "tries": 128, "path": "The lowest found, which DFT didn't confirm whole, so it has no rate. A lower one may exist.", "stages": [{"no_saddle_in_DFT": "The potential has one between the reactants' complex and the products' complex. DFT converged one from it, but its descents didn't reach those minima.", "electronic_energy_of_the_potentials_saddle_over_the_free_reactants_kJ_mol": {"ωB97M-V": 87.4, "PW6B95-D3(BJ)": 85.3, "PBE0-D3(BJ)": 68.9, "r²SCAN-D4": 64.9, "range": "22.5 kJ/mol, 29% of their mean size", "signs": "agree"}}], "lowest_complexes_found": [{"what": "the products' complex", "enthalpy_over_the_free_reactants_at_298_K_kJ_mol": {"ωB97M-V": -19.8, "PW6B95-D3(BJ)": -11.9, "PBE0-D3(BJ)": -18.1, "r²SCAN-D4": -21.3, "range": "9.4 kJ/mol, 53% of their mean size", "signs": "agree"}, "entropy_at_298_K_J_mol_K": -137.1, "parting": ["Rh–C 2.31 Å, order 0.36; summed over that group's 5 donor atoms, 0.74", "H–Cl 4.99 Å, order 0.00"], "forming": ["Rh–Cl 2.32 Å, order 0.73", "H–C 1.10 Å, order 0.92"], "charge_on_the_first_reactants_atoms_e": 0.29}]}], "doubts": ["Some of these results are doubtful; see the notes after them."], "notes_on_the_results": {"doubts": ["On the potential the singlet saddle's descent towards the reactants stops in a strained form, about 99 kJ/mol over them. The way between the two wasn't sought, so the barrier may be higher."]}, "run_times": ["search over shapes, conformers and spins, with the learned potential OrbMol-v2, 4 runs (2 to 15 atoms): 10 to 73 s each on 4 vCPUs (AMD EPYC).", "ωB97X-D3(BJ) relaxations and vibrations, and single points in four functionals, in PySCF (15 atoms): 1,182 s on 8 vCPUs (AMD EPYC).", "ωB97X-D3(BJ) relaxations and vibrations, and single points in four functionals, in PySCF, 2 runs (2 to 11 atoms): 8 to 154 s each on 4 vCPUs (AMD EPYC).", "ωB97X-D3(BJ) relaxations and vibrations, and single points in four functionals, in PySCF (6 atoms): 1,873 s on 16 vCPUs (AMD EPYC).", "search for a reaction's path, with the learned potential OrbMol-v2, 2 runs (17 atoms): 377 to 529 s each on 16 vCPUs (AMD EPYC, Intel Xeon).", "ωB97X-D3(BJ) saddle search and vibrations, and single points in four functionals, in PySCF (17 atoms): 12,515 s on 8 vCPUs (AMD EPYC).", "ωB97X-D3(BJ) relaxation of a complex, its vibrations, and single points in four functionals, in PySCF (17 atoms): 1,584 s on 8 vCPUs (AMD EPYC).", "CCSD(T) in a triple-zeta basis, and MP2 in that and a quadruple-zeta one, in PySCF (15 atoms): 4,717 s on 32 vCPUs (Intel Xeon).", "CCSD(T) in a triple-zeta basis, and MP2 in that and a quadruple-zeta one, in PySCF (2 atoms): 4 s on 4 vCPUs (AMD EPYC).", "CCSD(T) in a triple-zeta basis, and MP2 in that and a quadruple-zeta one, in PySCF, 2 runs (6 to 11 atoms): 295 to 564 s each on 8 vCPUs (AMD EPYC)."]}